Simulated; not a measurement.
{"material": "F-43m TiPtGe(110) on P4mm BaTiO₃(100)", "family": "junctions of semiconductors and insulators", "design": {"substrate": "BaTiO3", "film": "TiPtGe", "fit": 1}, "method": "One abrupt interface between two stoichiometric slabs in vacuum, at 0 K, with the film strained to the substrate. Indices are on the axes of each space group's standard setting. Each crystal was relaxed beforehand in r²SCAN+rVV10 in VASP. The learned potential PET-MAD ranked its faces and endings, and with D3 chose the arrangement, and but for magnetic metals and some other magnets set the film's thinning and inner displacements and each slab's far face, which DFT holds as they are. r²SCAN+rVV10 in our DFT code (PAW, 480 eV, dipole correction) relaxed up to 6 Å on each side of the interface, and the same atoms of each slab alone, for up to three pairs of endings. The values are those of the pair with the highest work of separation less the cost of its two cuts, which is the potential's less what the bare slabs gain in DFT. Band edges are those of the unstrained bulk crystals in HSE06, plus any spin–orbit shift from r²SCAN in VASP, lined up by the atoms' potentials in each slab's middle, and followed to the interface along any field there.", "check_against_measurements": {"summary": "The valence offsets were compared with published measurements on 103 pairs, whatever face was measured, and the conduction offsets on 40, many of them derived from measured gaps. They were 0.91 and 0.93 eV off (root mean square). Half of the valence offsets were within 0.38 eV, but 19 missed by over 1 eV, and the worst by 3.9 eV. Sorted afterwards, those with a face that is said to be made neutral by a partly filled plane, or with a warning of a field, did no better than predicting no change, and those with a gap of over 6 eV were about 1.2 eV off. The work and the dipole are unchecked. About a fifth of the library was added after this comparison: most of its magnets, ordered alloys and semimetals, every crystal of over 24 atoms, and those with Pr, Nd or a noble gas.", "properties": {"valence offset": {"bar": "missed, with a mean error in a change of 0.92 eV, against a bar of 0.35 and 1.76 for predicting no change", "least_change_taken_as_resolved": "0.95 eV"}, "conduction offset": {"bar": "missed, with a mean error in a change of 0.70 eV, against a bar of 0.35 and 1.42 for predicting no change", "least_change_taken_as_resolved": "0.95 eV"}}}, "known_limit": "Our DFT code often warns that a k-mesh, which is shifted off Γ, lacks the crystal's symmetry. For 107 bulk crystals with that warning, the HSE06 gaps were within 0.1 eV of VASP's. Its effect on the slabs is untested.", "warnings": ["Nothing tests how far the two crystals would react in time, or whether this interface could be grown. Other faces, endings or oxygen contents can give very different values."], "caution": "Some of these results are doubtful; see the notes after them.", "substrate": {"formula": "BaTiO3", "space_group": "P4mm", "lattice_lengths_A": [3.976, 3.976, 4.038], "face": "(100)", "cells_in_the_ending": 1, "outer_planes_before_relaxing": "TiO₂, BaO at 2.0 Å", "on_the_relaxed_bare_face": "each element's outermost atom lies at a depth of 0.0 Å for O, 0.1 Å for Ti and 1.9 Å for Ba", "hse06_gap_eV": 3.28, "r2scan_rvv10_gap_without_spin_orbit_coupling_eV": 2.21, "spin_orbit_coupling_included": true, "bare_ionisation_energy_eV": 7.46, "bare_electron_affinity_eV": 4.17}, "film": {"formula": "TiPtGe", "space_group": "F-43m", "lattice_lengths_A": [5.937, 5.937, 5.937], "face": "(110)", "cells_in_the_ending": 1, "outer_planes_before_relaxing": "TiPtGe, TiPtGe at 2.1 Å", "on_the_relaxed_bare_face": "each element's outermost atom lies at a depth of 0.0 Å for Ge, 0.1 Å for Ti and 0.2 Å for Pt", "note": "The lattice lengths are the unstrained crystal's, and the bare levels the strained film's.", "hse06_gap_eV": 1.5, "r2scan_rvv10_gap_without_spin_orbit_coupling_eV": 1.1, "spin_orbit_coupling_included": true, "bare_ionisation_energy_eV": 4.75, "bare_electron_affinity_eV": 3.25}, "fit": "2 cells of TiPtGe(110) on 3 of BaTiO₃(100), with [1-10] along [001], in 48.2 Å² and 141 atoms; the film is strained by +0.5% and −3.8% in the plane and +1.4% along its normal", "values": {"valence_offset_eV": 3.05, "conduction_offset_eV": 1.27, "work_of_separation_J_per_m2": 1.82, "shortest_distance_across_A": 1.99, "interface_dipole_eV": 0.34, "alignment": "staggered (type II), with the lower conduction edge in BaTiO₃ and the higher valence edge in TiPtGe"}, "standard_errors": {"valence_offset_eV": 0.2, "conduction_offset_eV": 0.2, "interface_dipole_eV": 0.2}, "definitions": {"valence_offset_eV": "The film's valence edge less the substrate's.", "conduction_offset_eV": "The film's conduction edge less the substrate's.", "work_of_separation_J_per_m2": "The energy to part the interface into two relaxed slabs, with the film still strained.", "shortest_distance_across_A": "The shortest distance between an atom of the substrate and one of the film.", "interface_dipole_eV": "How far joining raises the film's levels against the substrate's, from where a common vacuum level puts them.", "standard_errors": "Rough allowances for tied endings, a field in a slab, charge in r²SCAN's bands or a semimetal's gap on the k-mesh. They aren't statistical, and leave out the method's own error."}, "search": ["the learned potential PET-MAD, with D3's dispersion, relaxed 32 placings of 2 pairs of endings, and has a work of separation of 2.02 J/m² for this one", "BaTiO₃ ends, before relaxing and in one cell of its face, in TiO₂, BaO at 2.0 Å", "TiPtGe ends, before relaxing and in one cell of its face, in TiPtGe, TiPtGe at 2.1 Å"], "other_endings": ["in the same DFT with BaTiO₃ ending in BaO, TiO₂ at 2.0 Å, which ranks 0.42 J/m² behind: valence offset +2.98 eV, conduction offset +1.20 eV, dipole +3.90 eV and work of separation 1.39 J/m², with a bare ionisation energy of 3.83 eV for BaTiO₃ and Ti–O nearest across (its joined cell's furthest atom, of O, moved 1.83 Å; less sure, for a field in a slab, charge in r²SCAN's own bands, states deep in a bare slab's gap, a rearranged joined cell and the start of a reaction or of mixing)"], "bonding": "shortest distance across 1.99 Å (Ti–O, the film's atom first); contacts within 1.17 times their covalent radii and 0.7 Å of both atoms' shortest: Ti–O 8.3 per nm² at 1.99–2.07 Å, Pt–O 2.1 per nm² at 2.22 Å, Pt–Ti 4.2 per nm² at 2.68–2.81 Å, Ge–Ti 2.1 per nm² at 3.19 Å", "structure": {"cell_A": [[0.0, 4.038, 0.0], [-11.928, 0.0, 0.0], [0.0, 0.0, 56.0]], "symbols": "Ba O Ti O O Ba O Ti O O Ba O Ti O O Ba O Ti O O Ba O Ti O O Ba O Ti O O Ba O Ti O O Ba O Ti O O Ba O Ti O O Ba O Ti O O Ba O Ti O O Ba O Ti O O Ba O Ti O O Ba O Ti O O Ba O Ti O O Ti Pt Ge Ti Pt Ge Ti Pt Ge Ti Pt Ge Ti Pt Ge Ti Pt Ge Ti Pt Ge Ti Pt Ge Ti Pt Ge Ti Pt Ge Ti Pt Ge Ti Pt Ge Ti Pt Ge Ti Pt Ge Ti Pt Ge Ti Pt Ge Ti Pt Ge Ti Pt Ge Ti Pt Ge Ti Pt Ge Ti Pt Ge Ti Pt Ge", "substrate_atoms": 75, "positions_from_the_learned_potential_A": [[-7.94, 0.02, 7.21], [-5.97, 1.97, 7.16], [-5.95, 2.07, 9.06], [-5.97, 3.97, 9.07], [-7.96, 1.98, 9.07], [-7.95, 0.01, 11.11], [-5.97, 1.97, 11.1], [-5.96, 2.09, 13.07], [-5.96, 3.95, 13.07], [-7.95, 1.97, 13.07], [-7.95, 0.01, 15.06], [-5.96, 1.97, 15.06], [-5.96, 2.09, 17.05], [-5.96, 3.95, 17.05], [-7.95, 1.97, 17.05], [-7.95, 0.01, 19.04], [-5.96, 1.97, 19.04], [-5.96, 2.07, 20.99], [-5.97, 3.96, 21.02], [-7.98, 1.98, 21.06], [-7.91, 4.02, 22.94], [-5.95, 1.99, 23.01], [-5.97, 2.01, 25.02], [-5.77, 4.01, 25.23], [-7.92, 2.0, 24.82], [-3.97, 0.02, 7.21], [-2.0, 1.97, 7.16], [-1.97, 2.07, 9.06], [-1.99, 3.97, 9.07], [-3.98, 1.98, 9.07], [-3.97, 0.01, 11.11], [-1.99, 1.97, 11.1], [-1.99, 2.09, 13.07], [-1.99, 3.95, 13.07], [-3.98, 1.97, 13.07], [-3.98, 0.01, 15.06], [-1.99, 1.97, 15.06], [-1.99, 2.09, 17.05], [-1.99, 3.95, 17.05], [-3.98, 1.97, 17.05], [-3.98, 0.01, 19.04], [-1.99, 1.97, 19.04], [-2.01, 2.08, 20.99], [-1.98, 3.94, 21.03], [-3.96, 1.98, 21.04], [-3.99, 0.01, 22.99], [-1.92, 1.94, 23.05], [-2.23, 2.12, 24.99], [-1.88, 3.91, 24.85], [-4.0, 2.0, 24.99], [-11.92, 0.02, 7.21], [-9.95, 1.97, 7.16], [-9.92, 2.07, 9.06], [-9.94, 3.97, 9.07], [-0.01, 1.98, 9.07], [-11.92, 0.01, 11.11], [-9.94, 1.97, 11.1], [-9.94, 2.09, 13.07], [-9.94, 3.95, 13.07], [0.0, 1.97, 13.07], [0.0, 0.01, 15.06], [-9.94, 1.97, 15.06], [-9.94, 2.09, 17.05], [-9.94, 3.95, 17.05], [0.0, 1.97, 17.05], [0.0, 0.01, 19.04], [-9.94, 1.97, 19.04], [-9.96, 2.07, 20.94], [-9.93, 3.96, 21.05], [-11.9, 1.97, 21.03], [-0.02, 4.02, 22.96], [-10.07, 2.0, 23.13], [-9.71, 2.0, 24.94], [-10.12, 4.04, 25.08], [-10.91, 2.02, 26.48], [-5.35, 4.01, 48.71], [-0.96, 1.99, 48.61], [-2.55, 4.0, 48.84], [-2.41, 1.98, 46.64], [-3.94, 4.0, 46.58], [-5.43, 1.98, 46.59], [-5.39, 4.0, 44.47], [-0.94, 1.98, 44.49], [-2.47, 4.0, 44.48], [-2.41, 1.97, 42.36], [-3.93, 3.99, 42.36], [-5.46, 1.97, 42.36], [-5.39, 3.99, 40.24], [-0.94, 1.98, 40.24], [-2.48, 3.99, 40.24], [-2.41, 1.97, 38.11], [-3.93, 3.99, 38.11], [-5.46, 1.97, 38.11], [-5.39, 3.99, 35.98], [-0.94, 1.98, 35.98], [-2.48, 3.99, 35.98], [-2.41, 1.97, 33.85], [-3.93, 3.99, 33.85], [-5.46, 1.97, 33.85], [-5.39, 4.0, 31.74], [-0.93, 1.98, 31.73], [-2.46, 4.0, 31.74], [-2.4, 1.97, 29.6], [-3.91, 4.0, 29.63], [-5.4, 1.98, 29.66], [-5.32, 4.01, 27.16], [-1.06, 1.95, 27.52], [-2.51, 3.99, 27.49], [-11.32, 4.01, 48.71], [-6.92, 1.99, 48.61], [-8.52, 4.0, 48.84], [-8.38, 1.98, 46.64], [-9.9, 4.0, 46.58], [-11.4, 1.98, 46.59], [-11.35, 4.0, 44.47], [-6.91, 1.98, 44.49], [-8.44, 4.0, 44.48], [-8.37, 1.97, 42.36], [-9.89, 3.99, 42.36], [-11.42, 1.97, 42.36], [-11.36, 3.99, 40.24], [-6.91, 1.98, 40.24], [-8.44, 3.99, 40.24], [-8.37, 1.97, 38.11], [-9.89, 3.99, 38.11], [-11.42, 1.97, 38.11], [-11.36, 3.99, 35.98], [-6.91, 1.98, 35.98], [-8.44, 3.99, 35.98], [-8.37, 1.97, 33.85], [-9.89, 3.99, 33.85], [-11.42, 1.97, 33.85], [-11.35, 4.0, 31.72], [-6.91, 1.98, 31.75], [-8.45, 4.0, 31.74], [-8.36, 1.98, 29.64], [-9.91, 4.0, 29.61], [-11.44, 1.98, 29.56], [-10.79, 4.02, 27.01], [-6.76, 1.99, 27.61], [-8.26, 4.01, 27.68]], "relaxed_positions_A": [[-7.94, 0.02, 7.21], [-5.97, 1.97, 7.16], [-5.95, 2.07, 9.06], [-5.97, 3.97, 9.07], [-7.96, 1.98, 9.07], [-7.95, 0.01, 11.11], [-5.97, 1.97, 11.1], [-5.96, 2.09, 13.07], [-5.96, 3.95, 13.07], [-7.95, 1.97, 13.07], [-7.95, 0.01, 15.06], [-5.96, 1.97, 15.06], [-5.96, 2.09, 17.05], [-5.96, 3.95, 17.05], [-7.95, 1.97, 17.05], [-7.95, 0.01, 19.04], [-5.96, 1.97, 19.04], [-5.96, 2.07, 21.01], [-5.97, 3.96, 21.03], [-7.98, 1.97, 21.06], [-7.93, 4.03, 22.95], [-5.94, 1.98, 23.03], [-5.97, 2.02, 25.03], [-5.76, 4.0, 25.24], [-7.95, 2.0, 24.77], [-3.97, 0.02, 7.21], [-2.0, 1.97, 7.16], [-1.97, 2.07, 9.06], [-1.99, 3.97, 9.07], [-3.98, 1.98, 9.07], [-3.97, 0.01, 11.11], [-1.99, 1.97, 11.1], [-1.99, 2.09, 13.07], [-1.99, 3.95, 13.07], [-3.98, 1.97, 13.07], [-3.98, 0.01, 15.06], [-1.99, 1.97, 15.06], [-1.99, 2.09, 17.05], [-1.99, 3.95, 17.05], [-3.98, 1.97, 17.05], [-3.98, 0.01, 19.04], [-1.99, 1.97, 19.04], [-1.99, 2.07, 20.98], [-2.0, 3.95, 21.04], [-3.96, 1.97, 21.05], [-3.99, 0.01, 23.01], [-1.92, 1.95, 23.11], [-2.24, 2.1, 25.0], [-2.03, 3.94, 24.94], [-4.0, 1.98, 25.12], [-11.92, 0.02, 7.21], [-9.95, 1.97, 7.16], [-9.92, 2.07, 9.06], [-9.94, 3.97, 9.07], [-0.01, 1.98, 9.07], [-11.92, 0.01, 11.11], [-9.94, 1.97, 11.1], [-9.94, 2.09, 13.07], [-9.94, 3.95, 13.07], [0.0, 1.97, 13.07], [0.0, 0.01, 15.06], [-9.94, 1.97, 15.06], [-9.94, 2.09, 17.05], [-9.94, 3.95, 17.05], [0.0, 1.97, 17.05], [0.0, 0.01, 19.04], [-9.94, 1.97, 19.04], [-9.96, 2.07, 20.98], [-9.95, 3.95, 21.05], [-11.94, 1.97, 21.02], [-0.04, 4.02, 22.97], [-10.08, 1.98, 23.09], [-9.71, 2.0, 24.94], [-10.19, 4.01, 25.04], [-10.66, 1.99, 26.59], [-5.28, 4.03, 48.63], [-0.89, 2.01, 48.53], [-2.48, 4.02, 48.76], [-2.34, 2.0, 46.56], [-3.87, 4.02, 46.5], [-5.36, 2.0, 46.51], [-5.32, 4.01, 44.39], [-0.87, 2.0, 44.41], [-2.4, 4.01, 44.4], [-2.34, 1.99, 42.28], [-3.86, 4.01, 42.28], [-5.39, 1.99, 42.28], [-5.32, 4.01, 40.16], [-0.87, 1.99, 40.16], [-2.4, 4.01, 40.16], [-2.34, 1.99, 38.03], [-3.86, 4.01, 38.03], [-5.39, 1.99, 38.03], [-5.32, 4.01, 35.9], [-0.87, 1.99, 35.9], [-2.4, 4.01, 35.9], [-2.34, 1.99, 33.77], [-3.86, 4.01, 33.77], [-5.39, 1.99, 33.78], [-5.27, 4.01, 31.6], [-0.91, 1.99, 31.66], [-2.42, 4.01, 31.63], [-2.29, 1.99, 29.47], [-3.78, 4.01, 29.4], [-5.3, 2.0, 29.55], [-5.41, 4.02, 27.2], [-0.8, 1.98, 27.42], [-2.04, 4.01, 27.56], [-11.25, 4.03, 48.63], [-6.85, 2.01, 48.53], [-8.45, 4.02, 48.76], [-8.31, 2.0, 46.56], [-9.83, 4.02, 46.5], [-11.33, 2.0, 46.51], [-11.28, 4.01, 44.39], [-6.83, 2.0, 44.41], [-8.36, 4.01, 44.4], [-8.3, 1.99, 42.28], [-9.82, 4.01, 42.28], [-11.35, 1.99, 42.28], [-11.28, 4.01, 40.16], [-6.84, 1.99, 40.16], [-8.37, 4.01, 40.16], [-8.3, 1.99, 38.03], [-9.82, 4.01, 38.03], [-11.35, 1.99, 38.03], [-11.28, 4.01, 35.9], [-6.84, 1.99, 35.9], [-8.37, 4.01, 35.9], [-8.3, 1.99, 33.77], [-9.82, 4.01, 33.77], [-11.35, 1.99, 33.78], [-11.3, 4.01, 31.67], [-6.8, 1.99, 31.67], [-8.35, 4.01, 31.69], [-8.34, 2.0, 29.62], [-9.84, 4.01, 29.6], [-11.34, 1.99, 29.58], [-10.74, 4.01, 27.02], [-6.78, 2.0, 27.58], [-8.23, 4.02, 27.65]], "largest_force_eV_per_A": 0.058}, "notes_on_the_results": {"warnings": ["The slab of BaTiO₃ carries a field, by which its levels are put 0.22 eV lower at the interface than in its middle. The values are less sure for that.", "Alone, the slab of TiPtGe has states deep in its gap, as a face that isn't fully reconstructed does. Its bare levels, the dipole and the work may therefore be far from a real surface's, and so may the line-up where the crystals hardly bond.", "In r²SCAN's narrower gaps the two crystals' bands overlap, so charge that passes between them may make the offsets too small.", "The joined cell has rearranged, moving an atom of O in BaTiO₃ by 2.0 Å, and another search could end elsewhere.", "The crystals have begun to react or mix, and the values include that. These atoms have lost at least half of their shortest bonds to their own crystal, and are bonded to the other: 1 O of BaTiO₃ (from Ti to Ti)."]}, "run_times": ["structure search with the learned potential PET-MAD and D3 (141 atoms): 299 s on 16 vCPUs (Intel Xeon).", "r²SCAN+rVV10 potentials and edges of a bulk crystal in our DFT code, 2 runs (3 to 5 atoms): 5 to 7 s each on 16 vCPUs (AMD EPYC, Intel Xeon).", "HSE06 band edges of a bulk crystal in our DFT code, 2 runs (3 to 5 atoms): 8 to 14 s each on 16 vCPUs (AMD EPYC, Intel Xeon).", "r²SCAN+rVV10 relaxation of a slab in our DFT code, 5 runs (66 to 141 atoms): 75 to 796 s each on 16 vCPUs (AMD EPYC).", "r²SCAN+rVV10 single point of a slab in our DFT code, 5 runs (66 to 141 atoms): 29 to 300 s each on 16 vCPUs (AMD EPYC, Intel Xeon)."]}